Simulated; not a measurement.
{"material": "P4/mmm BaNb₇O₉(001) on Fm-3m PbF₂(111)", "family": "metals on semiconductors and insulators", "design": {"substrate": "PbF2", "film": "BaNb7O9", "fit": 1}, "method": "One abrupt interface between two stoichiometric slabs in vacuum, at 0 K, with the film strained to the substrate. Indices are on the axes of each space group's standard setting. Each crystal was relaxed beforehand in r²SCAN+rVV10 in VASP. The learned potential PET-MAD ranked its faces and endings, and with D3 chose the arrangement, and but for magnetic metals and some other magnets set the film's thinning and inner displacements and each slab's far face, which DFT holds as they are. r²SCAN+rVV10 in our DFT code (PAW, 480 eV, dipole correction) relaxed up to 6 Å on each side of the interface, and the same atoms of each slab alone, for up to three pairs of endings. The values are those of the pair with the highest work of separation less the cost of its two cuts, which is the potential's less what the bare slabs gain in DFT. Band edges are those of the unstrained bulk crystals in HSE06, plus any spin–orbit shift, lined up by the atoms' potentials in each slab's middle, and followed to the interface along any field there. The spin–orbit shifts of PbF₂ are HSE06's own, on that build. They're how far the whole zone's edges move, against the mean potential, when the coupling is turned on.", "check_against_measurements": {"summary": "The barriers were compared with published measurements on 249 pairs, whatever face was measured and with a pair's two barriers related by its measured gap, and were 0.45 eV off for electrons and 0.53 for holes (root mean square), with the largest misses on wide gaps. Their differences between two substrates under one metal beat predicting none, though for electrons only narrowly without the gaps of over 5 eV, but those between two metals on one substrate didn't: they were 0.44 eV off against 0.38, though 70% of those measured at 0.2 eV or more had the right sign. The works were compared with those of 62 pairs, mostly from liquid drops on ceramics or glass and then raised by 28% (the median by which the solid metals' calculated surface energies exceed their liquids' measured surface tensions), and were 0.76 J/m² too high on average, most of all on nitrides, SiC and diamond, and their differences were worse than predicting none (1.04 against 0.54 J/m²). The dipole is unchecked. Where two metals' barriers were calculated to differ by 0.65 eV or more, the measured difference was typically a third of that, so a ranking of metals is the calculation's, and may not hold in real contacts. The 25 electron barriers that were calculated at 0.6 eV or less, with 1.5 eV or more for holes, were 0.5 eV too low on average. About a fifth of the library was added after this comparison: most of its magnets, ordered alloys and semimetals, every crystal of over 24 atoms, and those with Pr, Nd or a noble gas. Eleven electron barriers with those metals, seven of them Cr's, were then 0.77 eV off, or 0.43 without Cr on BN, which was 2.2 eV too low. Three more were stopped unfinished.", "properties": {"electron barrier": {"bar": "missed, with an error in a change of substrate of 0.63 eV, against a bar of 0.40 and 1.31 for predicting no change", "least_change_taken_as_resolved": "0.65 eV"}, "hole barrier": {"bar": "missed, with an error in a change of substrate of 0.80 eV, against a bar of 0.40 and 1.71 for predicting no change", "least_change_taken_as_resolved": "0.8 eV"}}, "failed": {"a barrier's change between two metals on one substrate": "an error of 0.44 eV, against a bar of 0.40 and 0.38 for predicting no change", "work of separation": "an error in a change of 1.04 J/m², against a bar of 0.45 and 0.54 for predicting no change"}}, "known_limit": "Against measurements of liquid metals on crystals with a gap, this method's works of separation did worse than predicting no change. They are those of ideal, clean faces, and can be many times the measured ones, above all on diamond, SiC and nitrides. Our DFT code often warns that a k-mesh, which is shifted off Γ, lacks the crystal's symmetry. For 107 bulk crystals with that warning, the HSE06 gaps were within 0.1 eV of VASP's. Its effect on the slabs is untested.", "warnings": ["Nothing tests how far the two crystals would react in time, or whether this interface could be grown. Other faces, endings or oxygen contents can give very different values."], "caution": "Some of these results are doubtful; see the notes after them.", "substrate": {"formula": "PbF2", "space_group": "Fm-3m", "lattice_lengths_A": [5.894, 5.894, 5.894], "face": "(111)", "cells_in_the_ending": 1, "outer_planes_before_relaxing": "F, Pb at 0.9 Å, F at 1.7 Å", "on_the_relaxed_bare_face": "each element's outermost atom lies at a depth of 0.0 Å for F and 0.6 Å for Pb", "hse06_gap_eV": 5.32, "r2scan_rvv10_gap_without_spin_orbit_coupling_eV": 4.88, "spin_orbit_coupling_included": true, "bare_ionisation_energy_eV": 7.53, "bare_electron_affinity_eV": 2.2}, "film": {"formula": "BaNb7O9", "space_group": "P4/mmm", "lattice_lengths_A": [4.191, 4.191, 12.408], "face": "(001)", "cells_in_the_ending": 1, "outer_planes_before_relaxing": "NbO₂, Nb₂O at 2.1 Å", "on_the_relaxed_bare_face": "each element's outermost atom lies at a depth of 0.0 Å for O, 0.1 Å for Nb and 10.2 Å for Ba", "note": "The lattice lengths are the unstrained crystal's, and the bare levels the strained film's.", "bare_work_function_eV": 3.11}, "fit": "5 cells of BaNb₇O₉(001) on 6 of PbF₂(111), with [100] along [10-1], in 90.2 Å² and 193 atoms; the film is strained by +3.3% and −0.6% in the plane and −0.7% along its normal", "values": {"electron_barrier_eV": 0.66, "hole_barrier_eV": 4.66, "work_of_separation_J_per_m2": 0.72, "shortest_distance_across_A": 2.09, "interface_dipole_eV": 0.24}, "standard_errors": {}, "definitions": {"electron_barrier_eV": "The substrate's conduction edge less the Fermi level.", "hole_barrier_eV": "The Fermi level less the substrate's valence edge.", "work_of_separation_J_per_m2": "The energy to part the interface into two relaxed slabs, with the film still strained.", "shortest_distance_across_A": "The shortest distance between an atom of the substrate and one of the film.", "interface_dipole_eV": "How far joining raises the film's levels against the substrate's, from where a common vacuum level puts them."}, "search": ["the learned potential PET-MAD, with D3's dispersion, relaxed 32 placings of 2 pairs of endings, and has a work of separation of 0.91 J/m² for this one", "PbF₂ ends, before relaxing and in one cell of its face, in F, Pb at 0.9 Å, F at 1.7 Å", "BaNb₇O₉ ends, before relaxing and in one cell of its face, in NbO₂, Nb₂O at 2.1 Å"], "other_endings": ["in the same DFT with BaNb₇O₉ ending in BaO, NbO₂ at 2.0 Å, which ranks 0.12 J/m² behind: electron barrier 0.61 eV, hole barrier 4.71 eV, dipole −1.50 eV and work of separation 0.60 J/m², with a bare work function of 1.32 eV for BaNb₇O₉ and O–Pb nearest across (its joined cell's furthest atom, of Pb, moved 0.80 Å)"], "bonding": "shortest distance across 2.09 Å (Nb–F, the film's atom first); contacts within 1.17 times their covalent radii and 0.7 Å of both atoms' shortest: Nb–F 5.5 per nm² at 2.09–2.54 Å", "structure": {"cell_A": [[4.168, 0.0, 0.0], [0.0, 21.655, 0.0], [0.0, 0.0, 44.8]], "symbols": "F Pb F F Pb F F Pb F F Pb F F Pb F F Pb F F Pb F F Pb F F Pb F F Pb F F Pb F F Pb F F Pb F F Pb F F Pb F F Pb F F Pb F F Pb F F Pb F F Pb F F Pb F F Pb F F Pb F F Pb F F Pb F F Pb F F Pb F F Pb F F Pb F F Pb F F Pb F F Pb F F Pb F F Pb F F Pb F F Pb F Ba O O O Nb Nb Nb O Nb O O O Nb Nb Nb O O Ba O O O Nb Nb Nb O Nb O O O Nb Nb Nb O O Ba O O O Nb Nb Nb O Nb O O O Nb Nb Nb O O Ba O O O Nb Nb Nb O Nb O O O Nb Nb Nb O O Ba O O O Nb Nb Nb O Nb O O O Nb Nb Nb O O", "substrate_atoms": 108, "positions_from_the_learned_potential_A": [[4.17, 0.01, 6.85], [2.08, 1.21, 7.51], [4.17, 2.41, 8.44], [2.09, 1.21, 9.98], [4.16, 2.41, 10.9], [4.17, 0.0, 11.77], [0.0, 2.41, 13.47], [4.17, 0.0, 14.32], [2.08, 1.2, 15.17], [4.17, 0.0, 16.88], [2.08, 1.2, 17.73], [0.0, 2.41, 18.58], [2.08, 1.2, 20.28], [4.14, 2.46, 21.06], [4.13, 21.59, 22.23], [4.02, 2.22, 24.02], [4.12, 21.41, 24.61], [2.19, 0.97, 25.48], [2.08, 3.62, 6.85], [4.16, 4.82, 7.51], [2.08, 6.02, 8.44], [0.0, 4.82, 9.98], [2.08, 6.02, 10.9], [2.08, 3.61, 11.77], [2.08, 6.02, 13.47], [2.08, 3.61, 14.32], [4.17, 4.81, 15.17], [2.08, 3.61, 16.88], [4.17, 4.81, 17.73], [2.08, 6.02, 18.58], [4.17, 4.81, 20.28], [2.1, 6.12, 21.13], [2.07, 3.49, 22.26], [2.16, 6.54, 23.63], [2.03, 3.32, 24.71], [3.36, 5.1, 25.57], [4.17, 7.22, 6.85], [2.08, 8.43, 7.51], [4.17, 9.63, 8.44], [2.09, 8.42, 9.98], [4.16, 9.63, 10.9], [-0.0, 7.22, 11.77], [0.0, 9.62, 13.47], [-0.0, 7.22, 14.32], [2.08, 8.42, 15.17], [-0.0, 7.22, 16.88], [2.08, 8.42, 17.73], [0.0, 9.62, 18.58], [2.08, 8.42, 20.28], [0.04, 9.65, 21.08], [0.02, 7.24, 21.99], [0.18, 9.6, 23.63], [0.01, 7.4, 24.55], [2.55, 8.96, 25.61], [2.08, 10.83, 6.85], [4.16, 12.04, 7.51], [2.08, 13.24, 8.44], [0.0, 12.03, 9.98], [2.08, 13.24, 10.9], [2.08, 10.83, 11.77], [2.08, 13.23, 13.47], [2.08, 10.83, 14.32], [4.17, 12.03, 15.17], [2.08, 10.83, 16.88], [0.0, 12.03, 17.73], [2.08, 13.23, 18.58], [0.0, 12.03, 20.28], [2.12, 13.21, 20.99], [2.14, 10.82, 21.97], [2.41, 13.32, 23.39], [2.27, 11.05, 24.41], [0.22, 12.19, 24.96], [4.17, 14.44, 6.85], [2.08, 15.64, 7.51], [4.17, 16.85, 8.44], [2.09, 15.64, 9.98], [4.16, 16.85, 10.9], [4.17, 14.44, 11.77], [0.0, 16.84, 13.47], [-0.0, 14.44, 14.32], [2.08, 15.64, 15.17], [-0.0, 14.44, 16.88], [2.08, 15.64, 17.73], [0.0, 16.84, 18.58], [2.08, 15.64, 20.28], [4.1, 16.77, 21.02], [0.12, 14.48, 21.86], [3.59, 16.73, 23.59], [0.31, 14.38, 24.35], [2.54, 14.28, 25.69], [2.08, 18.05, 6.85], [4.16, 19.25, 7.51], [2.08, 20.46, 8.44], [0.0, 19.25, 9.98], [2.08, 20.46, 10.9], [2.08, 18.05, 11.77], [2.08, 20.45, 13.47], [2.08, 18.05, 14.32], [4.17, 19.25, 15.17], [2.08, 18.05, 16.88], [4.17, 19.25, 17.73], [2.08, 20.45, 18.58], [4.17, 19.25, 20.28], [2.05, 20.42, 21.05], [1.91, 18.11, 22.0], [2.0, 20.2, 23.82], [1.73, 17.89, 24.36], [3.5, 18.75, 25.56], [0.76, 16.09, 37.82], [2.84, 13.92, 37.95], [0.76, 13.93, 36.04], [2.84, 16.09, 36.04], [2.84, 13.92, 35.92], [0.76, 13.92, 33.94], [2.84, 16.09, 33.94], [0.76, 16.08, 33.87], [2.84, 13.92, 31.84], [0.75, 13.91, 31.82], [2.84, 16.09, 31.84], [0.77, 16.1, 29.8], [0.75, 13.93, 29.67], [2.85, 16.1, 29.66], [2.78, 13.97, 27.75], [0.7, 13.95, 27.64], [2.87, 16.14, 27.66], [0.76, 11.76, 37.82], [2.84, 9.58, 37.95], [0.76, 9.59, 36.04], [2.84, 11.75, 36.04], [2.84, 9.59, 35.92], [0.76, 9.59, 33.94], [2.84, 11.76, 33.94], [0.76, 11.75, 33.87], [2.84, 9.6, 31.85], [0.75, 9.59, 31.82], [2.83, 11.76, 31.82], [0.73, 11.75, 29.78], [0.75, 9.58, 29.66], [2.81, 11.72, 29.62], [2.8, 9.51, 27.71], [0.72, 9.54, 27.62], [2.79, 11.74, 27.62], [0.76, 7.43, 37.82], [2.84, 5.25, 37.95], [0.76, 5.26, 36.04], [2.84, 7.42, 36.04], [2.84, 5.26, 35.92], [0.76, 5.26, 33.94], [2.84, 7.42, 33.94], [0.76, 7.42, 33.87], [2.85, 5.25, 31.86], [0.76, 5.25, 31.82], [2.84, 7.42, 31.84], [0.76, 7.42, 29.81], [0.77, 5.25, 29.67], [2.85, 7.42, 29.67], [2.93, 5.25, 27.73], [0.83, 5.25, 27.64], [2.88, 7.37, 27.66], [0.76, 3.09, 37.82], [2.84, 0.92, 37.95], [0.76, 0.93, 36.04], [2.84, 3.09, 36.04], [2.84, 0.93, 35.92], [0.76, 0.92, 33.94], [2.84, 3.09, 33.94], [0.76, 3.09, 33.87], [2.84, 0.93, 31.87], [0.75, 0.93, 31.82], [2.84, 3.09, 31.81], [0.75, 3.09, 29.8], [0.75, 0.93, 29.66], [2.84, 3.07, 29.64], [2.74, 0.93, 27.73], [0.67, 0.91, 27.62], [2.81, 3.08, 27.58], [0.76, 20.42, 37.82], [2.84, 18.25, 37.95], [0.76, 18.26, 36.04], [2.84, 20.42, 36.04], [2.84, 18.25, 35.92], [0.76, 18.25, 33.94], [2.84, 20.42, 33.94], [0.76, 20.41, 33.87], [2.85, 18.26, 31.86], [0.76, 18.25, 31.82], [2.84, 20.42, 31.83], [0.76, 20.43, 29.81], [0.78, 18.27, 29.67], [2.85, 20.41, 29.66], [2.96, 18.32, 27.72], [0.86, 18.27, 27.63], [2.84, 20.45, 27.63]], "relaxed_positions_A": [[4.17, 0.01, 6.85], [2.08, 1.21, 7.51], [4.17, 2.41, 8.44], [2.09, 1.21, 9.98], [4.16, 2.41, 10.9], [4.17, 0.0, 11.77], [0.0, 2.41, 13.47], [4.17, 0.0, 14.32], [2.08, 1.2, 15.17], [4.17, 0.0, 16.88], [2.08, 1.2, 17.73], [0.0, 2.41, 18.58], [2.08, 1.2, 20.28], [4.11, 2.5, 21.19], [4.15, 21.58, 22.23], [3.92, 2.37, 23.87], [4.17, 21.33, 24.7], [2.19, 0.98, 25.33], [2.08, 3.62, 6.85], [4.16, 4.82, 7.51], [2.08, 6.02, 8.44], [0.0, 4.82, 9.98], [2.08, 6.02, 10.9], [2.08, 3.61, 11.77], [2.08, 6.02, 13.47], [2.08, 3.61, 14.32], [4.17, 4.81, 15.17], [2.08, 3.61, 16.88], [4.17, 4.81, 17.73], [2.08, 6.02, 18.58], [4.17, 4.81, 20.28], [2.12, 6.14, 21.22], [2.0, 3.55, 22.24], [2.2, 6.81, 23.56], [1.93, 3.31, 24.77], [3.3, 5.12, 25.41], [4.17, 7.22, 6.85], [2.08, 8.43, 7.51], [4.17, 9.63, 8.44], [2.09, 8.42, 9.98], [4.16, 9.63, 10.9], [0.0, 7.22, 11.77], [0.0, 9.62, 13.47], [0.0, 7.22, 14.32], [2.08, 8.42, 15.17], [0.0, 7.22, 16.88], [2.08, 8.42, 17.73], [0.0, 9.62, 18.58], [2.08, 8.42, 20.28], [0.06, 9.63, 21.17], [0.06, 7.24, 21.91], [0.18, 9.58, 23.64], [0.05, 7.45, 24.7], [2.46, 8.9, 25.47], [2.08, 10.83, 6.85], [4.16, 12.04, 7.51], [2.08, 13.24, 8.44], [0.0, 12.03, 9.98], [2.08, 13.24, 10.9], [2.08, 10.83, 11.77], [2.08, 13.23, 13.47], [2.08, 10.83, 14.32], [4.17, 12.03, 15.17], [2.08, 10.83, 16.88], [0.0, 12.03, 17.73], [2.08, 13.23, 18.58], [0.0, 12.03, 20.28], [2.12, 13.21, 21.03], [2.14, 10.82, 22.02], [2.35, 13.33, 23.34], [2.32, 11.1, 24.45], [0.25, 12.24, 24.74], [4.17, 14.44, 6.85], [2.08, 15.64, 7.51], [4.17, 16.85, 8.44], [2.09, 15.64, 9.98], [4.16, 16.85, 10.9], [4.17, 14.44, 11.77], [0.0, 16.84, 13.47], [0.0, 14.44, 14.32], [2.08, 15.64, 15.17], [0.0, 14.44, 16.88], [2.08, 15.64, 17.73], [0.0, 16.84, 18.58], [2.08, 15.64, 20.28], [4.1, 16.81, 21.1], [0.12, 14.49, 21.92], [3.77, 16.8, 23.56], [0.42, 14.45, 24.38], [2.58, 14.16, 25.57], [2.08, 18.05, 6.85], [4.16, 19.25, 7.51], [2.08, 20.46, 8.44], [0.0, 19.25, 9.98], [2.08, 20.46, 10.9], [2.08, 18.05, 11.77], [2.08, 20.45, 13.47], [2.08, 18.05, 14.32], [4.17, 19.25, 15.17], [2.08, 18.05, 16.88], [4.17, 19.25, 17.73], [2.08, 20.45, 18.58], [4.17, 19.25, 20.28], [2.05, 20.44, 21.14], [1.95, 18.08, 22.03], [2.0, 20.19, 23.78], [1.81, 17.9, 24.48], [3.8, 18.98, 25.27], [0.73, 16.05, 37.64], [2.8, 13.88, 37.77], [0.73, 13.89, 35.86], [2.81, 16.05, 35.86], [2.81, 13.89, 35.74], [0.73, 13.88, 33.76], [2.81, 16.05, 33.76], [0.73, 16.05, 33.69], [2.8, 13.89, 31.65], [0.72, 13.89, 31.66], [2.81, 16.06, 31.67], [0.74, 16.06, 29.63], [0.72, 13.89, 29.53], [2.82, 16.08, 29.52], [2.77, 13.9, 27.63], [0.69, 13.92, 27.5], [2.84, 16.07, 27.52], [0.73, 11.72, 37.64], [2.8, 9.55, 37.77], [0.73, 9.56, 35.86], [2.81, 11.72, 35.86], [2.81, 9.56, 35.74], [0.73, 9.55, 33.76], [2.81, 11.72, 33.76], [0.73, 11.72, 33.69], [2.8, 9.56, 31.66], [0.72, 9.55, 31.65], [2.8, 11.72, 31.66], [0.71, 11.71, 29.62], [0.72, 9.55, 29.52], [2.79, 11.7, 29.5], [2.75, 9.48, 27.59], [0.68, 9.51, 27.48], [2.77, 11.71, 27.48], [0.73, 7.39, 37.64], [2.8, 5.22, 37.77], [0.73, 5.23, 35.86], [2.81, 7.39, 35.86], [2.81, 5.23, 35.74], [0.73, 5.22, 33.76], [2.81, 7.39, 33.76], [0.73, 7.39, 33.69], [2.82, 5.21, 31.66], [0.74, 5.21, 31.65], [2.82, 7.39, 31.67], [0.74, 7.38, 29.64], [0.74, 5.21, 29.52], [2.82, 7.38, 29.54], [2.9, 5.23, 27.59], [0.79, 5.23, 27.49], [2.85, 7.35, 27.52], [0.73, 3.06, 37.64], [2.8, 0.89, 37.77], [0.73, 0.9, 35.86], [2.81, 3.06, 35.86], [2.81, 0.89, 35.74], [0.73, 0.89, 33.76], [2.81, 3.06, 33.76], [0.73, 3.06, 33.69], [2.8, 0.89, 31.65], [0.71, 0.89, 31.65], [2.81, 3.05, 31.64], [0.73, 3.05, 29.6], [0.72, 0.88, 29.51], [2.81, 3.06, 29.49], [2.71, 0.9, 27.58], [0.66, 0.88, 27.48], [2.78, 3.05, 27.42], [0.73, 20.38, 37.64], [2.8, 18.21, 37.77], [0.73, 18.22, 35.86], [2.81, 20.38, 35.86], [2.81, 18.22, 35.74], [0.73, 18.21, 33.76], [2.81, 20.38, 33.76], [0.73, 20.38, 33.69], [2.83, 18.22, 31.66], [0.74, 18.23, 31.65], [2.81, 20.38, 31.65], [0.73, 20.38, 29.61], [0.74, 18.22, 29.51], [2.81, 20.38, 29.51], [2.94, 18.26, 27.55], [0.81, 18.21, 27.5], [2.81, 20.41, 27.47]], "largest_force_eV_per_A": 0.1}, "notes_on_the_results": {"warnings": ["The joined cell has rearranged, moving an atom of F in PbF₂ by 1.6 Å, and another search could end elsewhere.", "The comparison with measurements had no search of the whole zone, and took every spin–orbit shift from r²SCAN, so it doesn't test how the edges of PbF₂ are found here."]}, "run_times": ["structure search with the learned potential PET-MAD and D3 (193 atoms): 582 s on 16 vCPUs (AMD EPYC).", "r²SCAN+rVV10 potentials and edges of a bulk crystal in our DFT code (3 atoms): 5 s on 16 vCPUs (AMD EPYC).", "HSE06 band edges of a bulk crystal in our DFT code (3 atoms): 6 s on 16 vCPUs (AMD EPYC).", "r²SCAN+rVV10 relaxation of a slab in our DFT code, 6 runs (85 to 193 atoms): 194 to 2,281 s each on 16 vCPUs (AMD EPYC, Intel Xeon).", "r²SCAN+rVV10 single point of a slab in our DFT code, 2 runs (193 atoms): 270 to 437 s each on 60 vCPUs (Intel Xeon).", "r²SCAN+rVV10 single point of a slab in our DFT code, 3 runs (85 to 108 atoms): 62 to 127 s each on 16 vCPUs (AMD EPYC).", "HSE06 band edges of PbF₂, at listed points and over the zone, in our DFT code (3 atoms): 8 s on 16 vCPUs (AMD EPYC).", "HSE06 band edges of PbF₂ over the zone, without and with spin–orbit coupling, each started from r²SCAN, in our DFT code (3 atoms): 28 s on 16 vCPUs (Intel Xeon)."]}